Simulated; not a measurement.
{"formula": "Ti4IrBi2", "space_group": "I4/mcm", "property": "magnetic ordering temperature, exchange couplings and magnons", "method": {"name": "r²SCAN linear response, with a classical Monte Carlo", "program": "The DFT code and UppASD 6.0.2"}, "notes": ["The spins are turned slightly, with all the electrons free to relax, and the energy is mapped on E = −Σ J e·e over pairs of unit vectors, so a positive J favours parallel spins.", "The response is on a k-mesh of 375 points, with 152 empty bands and a smearing of 0.1 eV.", "The Curie–Weiss temperature is much rougher than an ordering temperature, and can have the wrong sign where couplings compete.", "A coupling's neighbours are the number of such pairs that an atom of its first site has, on average.", "The values leave out spin–orbit coupling.", "The remaining notes are on the crystal's structure and ground state.", "r²SCAN can give a metal moments that are too large, or that the real one lacks, and can choose the wrong order."], "caution": "Some of these results are doubtful; see the notes after them.", "values": {"neel_temperature_K": 116, "mean_field_temperature_K": 168, "curie_weiss_temperature_K": -14, "model_keeps_the_order": true, "magnon_bandwidth_meV": 164, "fastest_magnon_speed_km_per_s": 46, "mean_spins_with_what_they_induce_μB": {"Ti": 0.77}, "chief_couplings": [{"pair": "Ti–Ti", "distance_Å": 3.12, "neighbours": 2, "spins": "parallel", "J_meV": 6.19}, {"pair": "Ti–Ti", "distance_Å": 4.61, "neighbours": 1, "spins": "opposed", "J_meV": -6.21}, {"pair": "Ti–Ti", "distance_Å": 4.97, "neighbours": 2, "spins": "opposed", "J_meV": -3.18}, {"pair": "Ti–Ti", "distance_Å": 5.13, "neighbours": 2, "spins": "parallel", "J_meV": 4.78}, {"pair": "Ti–Ti", "distance_Å": 5.39, "neighbours": 2, "spins": "opposed", "J_meV": -1.56}, {"pair": "Ti–Ti", "distance_Å": 6.35, "neighbours": 2, "spins": "parallel", "J_meV": 1.84}, {"pair": "Ti–Ti", "distance_Å": 7.91, "neighbours": 2, "spins": "parallel", "J_meV": -3.35}, {"pair": "Ti–Ti", "distance_Å": 7.91, "neighbours": 4, "spins": "parallel", "J_meV": 0.73}, {"pair": "Ti–Ti", "distance_Å": 7.91, "neighbours": 4, "spins": "parallel", "J_meV": -0.68}]}, "structure": {"cell": {"a": 10.585, "c": 5.13}, "sites": [["Ti", "16k", 0.0839, 0.2009, 0], ["Ir", "4a", 0, 0, 0.25], ["Bi", "8h", 0.1415, 0.6415, 0]], "relaxed_in": "r²SCAN", "starting_structure": "a guess, made by putting other elements into another crystal's structure, and relaxing or resizing it with learned potentials"}, "ground_state": {"method": "r²SCAN", "program": "dft", "energy_above_hull_meV_per_atom": 0, "magnetic_order": "antiferromagnetic"}, "notes_on_the_results": {"notes": ["With all its spins parallel, the crystal lies 4.4 meV per spin above this order in r²SCAN, which is far less than in the model. So its spins don't follow the model, and none of these values can be relied on.", "In this calculation it is a metal. The moment on Ti (0.21 μB) counts as induced, and not as a spin.", "All of one atom's couplings add up to: Ti +43.4 meV. In such a sum each counts as positive where it favours this order. The model fades them out between 7 and 14 Å, and each sum is of the faded ones, though the chief couplings are given whole. Couplings that aren't listed change these sums markedly. In the model, parallel spins lie 24 meV per spin above this order, with the structure held.", "This order isn't quite stable in the model, but cooling it in UppASD finds nothing that is lower by a thousandth of its energy.", "In one direction its order has next to no stiffness, since its layers or chains are hardly coupled or since couplings cancel, and a lone layer or chain of such spins never quite orders. So the Monte Carlo's figure is only an estimate: the temperature at which the order spreads across the finite sample that was simulated, or across one of its layers. Whether and where the real crystal orders would depend on its anisotropy and on quantum fluctuations, which are left out.", "The magnons are from linear spin-wave theory without anisotropy. The long waves' speed in the slowest direction couldn't be settled. The higher magnons would be broadened by the electrons' spin flips. The model holds these small moments at a fixed size, so its magnons may be far off.", "Moments this small change their size as they turn, which the model leaves out, so the temperatures may be wrong by a factor of two or more.", "The remaining notes are on the crystal's structure and ground state.", "In its magnetic order, a distortion shifts atoms by up to 0.02 Å, which is averaged out in the structure that is given."]}, "run_times": {"this_property": ["r²SCAN single point (14 atoms, 48 k-points, spin-polarised, light settings): 25 s on 4 vCPUs (AMD EPYC).", "r²SCAN single point with exchange couplings (14 atoms, 375 k-points, spin-polarised): 1.8 h on 16 vCPUs (AMD EPYC).", "UppASD, classical Heisenberg Monte Carlo temperature scan with the model's ground state and spin waves (4 spins and 308 couplings per cell, supercells of some thousands of spins): 1.7 min on 16 vCPUs (Intel Xeon).", "Together these used 29 vCPU-hours."]}}